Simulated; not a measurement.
{"material": "amorphous Si₄₆La₄₃Al₁₁ oxide", "family": "silicate, aluminate and oxynitride glasses", "design": {"Al": 11, "Mg": 0, "Sr": 0, "La": 43, "Y": 0, "Sc": 0, "Ta": 0, "Ti": 0, "nitrogen": 0}, "nominal_atomic_percent": {"Si": 16.85, "La": 15.75, "Al": 4.03, "O": 63.37}, "method": "One small cell of this glass, which a learned potential quenched from the melt. r²SCAN in the DFT code relaxed the atoms without spin, in a cell whose volume the potential had set, and HSE06 was run on the result. A gap lies between a cell's highest filled and lowest empty levels at Γ, so tail and defect states count. The formation energy is from the elements' crystals and O₂ and N₂ molecules, with no correction. The quench is many orders of magnitude faster than any real melt's, and the glass has no hydrogen or pores, so a deposited film may be denser or lighter. This composition may crystallise or unmix when it is really melted.", "check_against_measurements": "None of these values has been checked against measurements.", "atoms_in_the_cell": {"Al": 3, "La": 13, "O": 52, "Si": 14}, "shows_crystalline_order": false, "formation_energy_ev_per_atom": -3.323, "r2scan_gap_ev": 4.484, "hse06_gap_ev": 5.736, "relaxation": {"converged": true, "steps": 6, "energy_change_ev": -0.103, "largest_force_left_ev_per_angstrom": 0.054}, "structure_from_the_learned_potential": {"cubic_cell_side_angstrom": 10.643, "positions_angstrom": {"Al": [[9.139, 0.346, 7.866], [9.685, 1.917, 5.275], [9.683, 7.913, 8.127]], "La": [[4.454, 5.218, 6.084], [4.106, 9.573, 1.826], [6.028, 3.096, 9.176], [7.39, 1.332, 2.711], [6.179, 6.087, 2.688], [10.1, 5.082, 10.211], [2.031, 5.517, 2.672], [3.323, 1.282, 6.453], [1.693, 1.349, 10.429], [0.553, 9.97, 4.393], [7.552, 9.173, 0.113], [6.405, 9.049, 6.172], [4.068, 6.544, 10.155]], "O": [[6.589, 0.665, 5.111], [6.352, 4.646, 4.771], [4.798, 10.341, 7.58], [9.735, 7.577, 3.848], [5.039, 7.514, 1.345], [3.053, 7.518, 6.145], [2.862, 3.525, 5.761], [10.39, 5.918, 1.796], [4.206, 4.821, 1.692], [8.8, 9.416, 8.556], [9.894, 0.504, 6.297], [4.082, 6.488, 4.053], [9.508, 1.085, 3.747], [2.001, 9.881, 6.439], [2.495, 2.467, 8.439], [5.595, 8.674, 9.503], [4.519, 2.651, 0.201], [10.484, 8.599, 1.637], [8.291, 3.362, 9.71], [1.83, 3.214, 2.562], [7.509, 1.08, 7.612], [9.961, 1.351, 9.022], [10.384, 2.794, 0.437], [3.16, 8.468, 8.512], [7.189, 7.425, 4.516], [8.244, 1.002, 0.406], [6.394, 3.435, 1.974], [6.249, 5.493, 9.545], [6.058, 6.917, 7.263], [5.533, 2.563, 6.762], [1.288, 4.644, 7.428], [7.219, 4.645, 7.281], [10.416, 7.52, 9.907], [2.353, 0.631, 1.939], [1.784, 4.665, 9.965], [4.224, 2.26, 2.864], [8.829, 5.463, 5.288], [1.385, 5.425, 4.822], [6.329, 10.214, 1.779], [2.246, 8.408, 3.662], [0.699, 7.857, 7.488], [0.155, 3.154, 5.578], [8.042, 2.814, 5.644], [3.814, 10.489, 10.151], [2.143, 7.578, 0.65], [2.201, 1.132, 4.386], [8.517, 6.553, 8.6], [8.933, 7.989, 6.351], [4.653, 9.043, 4.565], [8.139, 7.312, 1.627], [3.864, 4.73, 8.362], [1.009, 9.868, 10.291]], "Si": [[2.358, 4.095, 8.556], [1.343, 4.184, 5.819], [0.787, 8.403, 0.226], [2.585, 1.874, 2.984], [2.137, 8.455, 7.19], [8.686, 7.104, 5.043], [4.359, 9.581, 8.952], [7.024, 6.036, 8.228], [7.633, 4.46, 5.702], [9.649, 7.301, 2.21], [4.793, 3.286, 1.664], [3.484, 7.928, 4.584], [9.173, 2.086, 10.259], [6.826, 1.716, 6.29]]}}, "structure_relaxed_by_dft": {"cubic_cell_side_angstrom": 10.643, "positions_angstrom": {"Al": [[9.164, 0.356, 7.863], [9.697, 1.905, 5.249], [9.696, 7.914, 8.114]], "La": [[4.463, 5.197, 6.096], [4.069, 9.566, 1.794], [6.025, 3.076, 9.218], [7.38, 1.353, 2.677], [6.183, 6.08, 2.673], [10.11, 5.069, 10.179], [2.005, 5.514, 2.711], [3.31, 1.277, 6.469], [1.68, 1.382, 10.452], [0.587, 9.971, 4.356], [7.53, 9.161, 0.113], [6.448, 9.041, 6.167], [4.021, 6.533, 10.17]], "O": [[6.619, 0.668, 5.108], [6.361, 4.642, 4.771], [4.798, 10.32, 7.58], [9.765, 7.533, 3.828], [5.045, 7.496, 1.343], [3.084, 7.514, 6.153], [2.848, 3.542, 5.757], [10.413, 5.926, 1.762], [4.183, 4.829, 1.715], [8.801, 9.418, 8.532], [9.894, 0.497, 6.276], [4.1, 6.478, 4.067], [9.52, 1.082, 3.721], [2.006, 9.877, 6.426], [2.501, 2.454, 8.427], [5.548, 8.68, 9.554], [4.479, 2.676, 0.208], [10.492, 8.605, 1.635], [8.281, 3.361, 9.735], [1.823, 3.225, 2.609], [7.52, 1.096, 7.618], [9.963, 1.367, 9.031], [10.347, 2.776, 0.467], [3.145, 8.472, 8.519], [7.223, 7.427, 4.489], [8.197, 0.994, 0.372], [6.38, 3.446, 1.945], [6.262, 5.492, 9.547], [6.069, 6.927, 7.283], [5.526, 2.554, 6.758], [1.264, 4.632, 7.458], [7.226, 4.645, 7.285], [10.428, 7.528, 9.901], [2.316, 0.634, 1.966], [1.793, 4.607, 9.992], [4.216, 2.251, 2.856], [8.832, 5.455, 5.285], [1.347, 5.456, 4.862], [6.325, 10.209, 1.787], [2.309, 8.416, 3.654], [0.717, 7.842, 7.471], [0.162, 3.142, 5.58], [8.048, 2.811, 5.635], [3.768, 10.524, 10.127], [2.16, 7.653, 0.638], [2.208, 1.135, 4.407], [8.527, 6.554, 8.582], [8.957, 7.983, 6.328], [4.691, 9.034, 4.582], [8.151, 7.301, 1.622], [3.845, 4.738, 8.367], [0.959, 9.902, 10.279]], "Si": [[2.354, 4.073, 8.565], [1.328, 4.199, 5.843], [0.781, 8.435, 0.21], [2.575, 1.878, 2.999], [2.151, 8.45, 7.183], [8.71, 7.089, 5.022], [4.34, 9.591, 8.955], [7.036, 6.035, 8.228], [7.636, 4.453, 5.709], [9.664, 7.296, 2.185], [4.774, 3.3, 1.668], [3.523, 7.925, 4.6], [9.159, 2.08, 10.262], [6.829, 1.718, 6.294]]}}, "run_times": ["a learned potential's quench at 7 K/ps in LAMMPS, 4 melts to a run, 4 runs (396 to 404 atoms): 4,003 to 4,147 s each on 4 vCPUs (AMD EPYC).", "a learned potential's quench of 6 small cells in LAMMPS (82 atoms): 190 s on 4 vCPUs (AMD EPYC).", "r²SCAN relaxation, 6 runs (79 to 82 atoms): 43 to 82 s each on 16 vCPUs (AMD EPYC, Intel Xeon).", "r²SCAN single point, 6 runs (79 to 82 atoms): 8 to 16 s each on 16 vCPUs (AMD EPYC, Intel Xeon).", "HSE06 single point, 6 runs (79 to 82 atoms): 15 to 34 s each on 16 vCPUs (AMD EPYC, Intel Xeon)."]}